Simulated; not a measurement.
{"formula": "CaLa3Rh4O12", "space_group": "Pm", "property": "band gap", "method": {"name": "HSE06, without phonons or spin–orbit coupling", "program": "dft", "known_error": "In our tests HSE06 and r²SCAN disagreed on which magnets are half-metals, as on Co₂MnSi and Co₂FeSi, and we have no test of one spin's gap against measurement."}, "notes": ["HSE06 exaggerates a metal's splitting of the spins, and can make a half-metal of one that really has no such gap, or no moments.", "The calculation keeps the crystal's symmetry, so it could miss a gap that needs orbitals or charges to order, or atoms to pair.", "Spin–orbit coupling, which is left out, can open a gap in a partly filled 4d or 5d shell.", "An atomic sphere holds only a third to three quarters of a 4d or 5d ion's spin.", "The remaining notes are on the crystal's structure and ground state.", "Without a U, r²SCAN can turn an insulating oxide or halide with moments into a metal.", "r²SCAN can give a metal moments that are too large, or that the real one lacks, and can choose the wrong order."], "caution": "The crystal's structure or ground state is in some doubt; see the notes after the results.", "structure": {"cell": {"a": 5.471, "b": 7.823, "c": 5.718, "beta": 89.96}, "sites": [["Ca", "1a", 0.0006, 0, -0.0016], ["La", "1a", 0.4655, 0, 0.5021], ["La", "1b", 0.495, 0.5, 0.6189], ["La", "1b", 0.967, 0.5, 0.1155], ["Rh", "2c", 0.4816, 0.245, 0.0611], ["Rh", "2c", 0.9814, 0.2457, 0.5613], ["O", "1a", 0.5884, 0, 0.0882], ["O", "1a", 0.888, 0, 0.603], ["O", "1b", 0.0697, 0.5, 0.5328], ["O", "1b", 0.3907, 0.5, 0.039], ["O", "2c", 0.1735, 0.1975, 0.2573], ["O", "2c", 0.2878, 0.205, 0.7601], ["O", "2c", 0.6776, 0.295, 0.3597], ["O", "2c", 0.7806, 0.3001, 0.8556]], "relaxed_in": "r²SCAN", "starting_structure": "a guess, made by putting other elements into another crystal's structure, and relaxing or resizing it with learned potentials"}, "values": {"band_gap_eV": 0.0, "gap_of_one_spin_eV": 1.93, "sizes_of_the_largest_moments_within_atomic_spheres_μB": {"Rh": 0.23, "O": 0.15}}, "ground_state": {"method": "r²SCAN", "program": "dft", "energy_above_hull_meV_per_atom": 5, "band_gap_eV": 0.0, "magnetic_order": "ferromagnetic", "kind_of_order_is_decided_in_this_method": false}, "notes_on_the_results": {"notes": ["It is a half-metal in HSE06: the majority spin has a gap of 1.93 eV, with the Fermi level about 0.2 eV above the gap's lower edge.", "In r²SCAN it isn't a half-metal.", "The remaining notes are on the crystal's structure and ground state.", "The magnetic order is undecided, since the lowest states are too close to rank with confidence.", "The ground state's Fermi level lies about 0.3 eV below a gap of about 0.6 eV, with 1 hole between them for every 20 atoms."]}, "run_times": {"this_property": ["HSE06 single point with band energies (20 atoms, 64 k-points, bands at 4 k-points, spin-polarised): 3.2 min on 16 vCPUs (AMD EPYC).", "PBEsol+U single point (20 atoms, 12 k-points, spin-polarised): 16 s on 4 vCPUs (AMD EPYC).", "HSE06 single point (20 atoms, 64 k-points, spin-polarised): 2.4 min on 16 vCPUs (AMD EPYC).", "Together these used 90 vCPU-minutes."]}}